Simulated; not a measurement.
{"material": "Fm-3m Au(111) on C2/c Bi₂Ti₄O₁₁(201)", "family": "metals on semiconductors and insulators", "design": {"substrate": "Bi2Ti4O11", "film": "Au", "fit": 1}, "method": "One abrupt interface between two stoichiometric slabs in vacuum, at 0 K, with the film strained to the substrate. Indices are on the axes of each space group's standard setting. Each crystal was relaxed beforehand in r²SCAN+rVV10 in VASP. The learned potential PET-MAD ranked its faces and endings, and with D3 chose the arrangement, and but for magnetic metals and some other magnets set the film's thinning and inner displacements and each slab's far face, which DFT holds as they are. r²SCAN+rVV10 in our DFT code (PAW, 480 eV, dipole correction) relaxed up to 6 Å on each side of the interface, and the same atoms of each slab alone, for up to three pairs of endings. The values are those of the pair with the highest work of separation less the cost of its two cuts, which is the potential's less what the bare slabs gain in DFT. Band edges are those of the unstrained bulk crystals in HSE06, plus any spin–orbit shift from r²SCAN in VASP, lined up by the atoms' potentials in each slab's middle, and followed to the interface along any field there.", "check_against_measurements": {"summary": "The barriers were compared with published measurements on 249 pairs, whatever face was measured and with a pair's two barriers related by its measured gap, and were 0.45 eV off for electrons and 0.53 for holes (root mean square), with the largest misses on wide gaps. Their differences between two substrates under one metal beat predicting none, though for electrons only narrowly without the gaps of over 5 eV, but those between two metals on one substrate didn't: they were 0.44 eV off against 0.38, though 70% of those measured at 0.2 eV or more had the right sign. The works were compared with those of 62 pairs, mostly from liquid drops on ceramics or glass and then raised by 28% (the median by which the solid metals' calculated surface energies exceed their liquids' measured surface tensions), and were 0.76 J/m² too high on average, most of all on nitrides, SiC and diamond, and their differences were worse than predicting none (1.04 against 0.54 J/m²). The dipole is unchecked. Where two metals' barriers were calculated to differ by 0.65 eV or more, the measured difference was typically a third of that, so a ranking of metals is the calculation's, and may not hold in real contacts. The 25 electron barriers that were calculated at 0.6 eV or less, with 1.5 eV or more for holes, were 0.5 eV too low on average. About a fifth of the library was added after this comparison: most of its magnets, ordered alloys and semimetals, every crystal of over 24 atoms, and those with Pr, Nd or a noble gas. Eleven electron barriers with those metals, seven of them Cr's, were then 0.77 eV off, or 0.43 without Cr on BN, which was 2.2 eV too low. Three more were stopped unfinished.", "properties": {"electron barrier": {"bar": "missed, with an error in a change of substrate of 0.63 eV, against a bar of 0.40 and 1.31 for predicting no change", "least_change_taken_as_resolved": "0.65 eV"}, "hole barrier": {"bar": "missed, with an error in a change of substrate of 0.80 eV, against a bar of 0.40 and 1.71 for predicting no change", "least_change_taken_as_resolved": "0.8 eV"}}, "failed": {"a barrier's change between two metals on one substrate": "an error of 0.44 eV, against a bar of 0.40 and 0.38 for predicting no change", "work of separation": "an error in a change of 1.04 J/m², against a bar of 0.45 and 0.54 for predicting no change"}}, "warnings": ["Only those faces of Bi₂Ti₄O₁₁ that have small cells were tried, so it may have one of lower energy.", "Nothing tests how far the two crystals would react in time, or whether this interface could be grown. Other faces, endings or oxygen contents can give very different values."], "caution": "Some of these results are doubtful; see the notes after them.", "substrate": {"formula": "Bi2Ti4O11", "space_group": "C2/c", "lattice_lengths_A": [14.6, 3.801, 14.941], "face": "(201)", "cells_in_the_ending": 1, "outer_planes_before_relaxing": "O, O₂ at 0.5 Å, BiTiO₂ at 1.0 Å, Ti₂O₂ at 1.5 Å", "on_the_relaxed_bare_face": "each element's outermost atom lies at a depth of 0.0 Å for O, 0.8 Å for Bi and 1.2 Å for Ti", "hse06_gap_eV": 3.56, "r2scan_rvv10_gap_without_spin_orbit_coupling_eV": 2.52, "spin_orbit_coupling_included": true, "bare_ionisation_energy_eV": 8.03, "bare_electron_affinity_eV": 4.48}, "film": {"formula": "Au", "space_group": "Fm-3m", "lattice_lengths_A": [4.112, 4.112, 4.112], "face": "(111)", "cells_in_the_ending": 1, "outer_planes_before_relaxing": "Au, Au at 2.4 Å", "note": "The lattice lengths are the unstrained crystal's, and the bare levels the strained film's.", "bare_work_function_eV": 5.25}, "fit": "18 cells of Au(111) on 2 of Bi₂Ti₄O₁₁(201), with [3-2-1] along [010], in 129.1 Å² and 294 atoms; the film is strained by +3.0% and −4.9% in the plane and +1.3% along its normal", "values": {"electron_barrier_eV": 0.55, "hole_barrier_eV": 3.01, "work_of_separation_J_per_m2": 0.63, "shortest_distance_across_A": 2.26, "interface_dipole_eV": 0.23}, "standard_errors": {}, "definitions": {"electron_barrier_eV": "The substrate's conduction edge less the Fermi level.", "hole_barrier_eV": "The Fermi level less the substrate's valence edge.", "work_of_separation_J_per_m2": "The energy to part the interface into two relaxed slabs, with the film still strained.", "shortest_distance_across_A": "The shortest distance between an atom of the substrate and one of the film.", "interface_dipole_eV": "How far joining raises the film's levels against the substrate's, from where a common vacuum level puts them."}, "search": ["the learned potential PET-MAD, with D3's dispersion, relaxed 32 placings, and has a work of separation of 0.66 J/m² for this one", "Bi₂Ti₄O₁₁ ends, before relaxing and in one cell of its face, in O, O₂ at 0.5 Å, BiTiO₂ at 1.0 Å, Ti₂O₂ at 1.5 Å"], "other_endings": [], "bonding": "shortest distance across 2.26 Å (Au–O, the film's atom first); contacts within 1.17 times their covalent radii and 0.7 Å of both atoms' shortest: Au–O 1.5 per nm² at 2.26–2.31 Å, Au–Bi 1.5 per nm² at 3.03–3.04 Å, Au–Ti 2.3 per nm² at 3.10–3.41 Å", "structure": {"cell_A": [[-7.603, 0.0, 0.0], [-1.901, -16.979, 0.0], [0.0, 0.0, 44.8]], "symbols": "O O O Bi O Ti O Ti O Ti O Ti O Bi O O O O O O Bi O Ti O Ti O Ti O Ti O Bi O O O O O O Bi O Ti O Ti O Ti O Ti O Bi O O O O O O Bi O Ti O Ti O Ti O Ti O Bi O O O O O O Bi O Ti O Ti O Ti O Ti O Bi O O O O O O Bi O Ti O Ti O Ti O Ti O Bi O O O O O O Bi O Ti O Ti O Ti O Ti O Bi O O O O O O Bi O Ti O Ti O Ti O Ti O Bi O O O O O O Bi O Ti O Ti O Ti O Ti O Bi O O O O O O Bi O Ti O Ti O Ti O Ti O Bi O O O O O O Bi O Ti O Ti O Ti O Ti O Bi O O O O O O Bi O Ti O Ti O Ti O Ti O Bi O O O Au Au Au Au Au Au Au Au Au Au Au Au Au Au Au Au Au Au Au Au Au Au Au Au Au Au Au Au Au Au Au Au Au Au Au Au Au Au Au Au Au Au Au Au Au Au Au Au Au Au Au Au Au Au Au Au Au Au Au Au Au Au Au Au Au Au Au Au Au Au Au Au Au Au Au Au Au Au Au Au Au Au Au Au Au Au Au Au Au Au", "substrate_atoms": 204, "positions_from_the_learned_potential_A": [[-4.66, -8.22, 7.12], [-4.87, -11.52, 7.47], [-2.75, -14.25, 7.68], [-3.27, -10.18, 7.91], [-4.73, -16.39, 8.02], [-2.85, -15.93, 8.28], [-4.73, -1.06, 8.21], [-6.63, -4.98, 8.87], [-6.64, -3.21, 8.35], [-6.63, -1.37, 8.6], [-4.74, -5.29, 8.56], [-4.75, -7.41, 8.62], [-6.64, -6.95, 8.77], [-5.07, -13.04, 8.89], [-4.64, -9.24, 9.41], [-2.91, -11.75, 9.58], [-2.84, -15.54, 10.03], [-6.64, -1.22, 10.37], [-6.63, -4.78, 10.72], [-4.77, -7.25, 10.93], [-4.61, -3.37, 11.43], [-2.81, -9.49, 11.41], [-4.67, -9.19, 11.31], [-4.73, -11.18, 11.54], [-2.85, -15.19, 11.82], [-2.77, -13.41, 11.77], [-2.84, -11.49, 11.74], [-4.74, -15.59, 12.04], [-6.61, -0.55, 12.15], [-4.74, -0.35, 12.2], [-6.27, -6.49, 12.24], [-6.7, -2.52, 12.58], [-4.72, -4.99, 12.78], [-4.75, -8.63, 13.16], [-2.85, -11.38, 13.57], [-2.88, -15.03, 13.95], [-6.6, -0.52, 14.15], [-5.01, -13.67, 14.49], [-4.76, -2.75, 14.57], [-6.68, -2.46, 14.59], [-6.66, -4.45, 14.73], [-4.75, -8.49, 14.97], [-4.84, -6.64, 14.97], [-4.75, -4.79, 14.97], [-2.86, -8.82, 15.21], [-2.88, -10.81, 15.35], [-4.76, -10.52, 15.37], [-3.11, -16.58, 15.45], [-2.8, -12.75, 15.78], [-4.78, -15.22, 15.99], [-6.65, -1.89, 16.37], [-4.75, -4.64, 16.78], [-4.72, -8.28, 17.15], [-2.9, -10.75, 17.36], [-6.4, -6.93, 17.7], [-4.74, -12.99, 17.78], [-2.82, -12.69, 17.8], [-2.84, -14.69, 17.93], [-6.65, -1.74, 18.17], [-4.66, -16.87, 18.18], [-4.75, -15.02, 18.18], [-4.74, -2.07, 18.42], [-4.72, -4.06, 18.56], [-6.64, -3.77, 18.57], [-4.5, -9.83, 18.65], [-4.8, -6.0, 18.99], [-6.62, -8.47, 19.2], [-2.85, -12.12, 19.57], [-4.75, -14.87, 19.99], [-6.68, -1.53, 20.36], [-4.77, -3.97, 20.56], [-5.11, -0.08, 20.89], [-6.68, -6.16, 20.95], [-4.79, -5.97, 20.97], [-4.77, -7.91, 21.11], [-2.86, -12.01, 21.37], [-2.93, -10.09, 21.38], [-6.66, -8.3, 21.3], [-4.77, -12.31, 21.62], [-4.81, -14.32, 21.81], [-2.88, -14.0, 21.77], [-6.73, -3.2, 21.68], [-4.74, -16.26, 22.21], [-4.8, -1.74, 22.43], [-4.78, -5.29, 22.76], [-6.68, -7.95, 23.11], [-2.83, -11.71, 23.54], [-4.81, -14.26, 23.78], [-4.51, -10.38, 24.11], [-2.84, -16.56, 24.24], [-4.73, -16.13, 24.43], [-6.66, -1.22, 24.55], [-4.78, -5.17, 24.53], [-4.77, -3.32, 24.76], [-4.77, -1.56, 24.27], [-6.68, -5.5, 24.87], [-6.66, -7.57, 24.84], [-4.79, -7.17, 25.06], [-2.64, -13.26, 25.07], [-2.97, -9.34, 25.41], [-4.75, -11.91, 25.54], [-4.62, -15.5, 26.05], [-8.46, -8.22, 7.12], [-8.67, -11.52, 7.47], [-6.55, -14.25, 7.68], [-7.08, -10.18, 7.91], [-8.53, -16.39, 8.02], [-6.66, -15.93, 8.28], [-0.93, -1.06, 8.21], [-2.83, -4.98, 8.87], [-2.84, -3.21, 8.35], [-2.83, -1.37, 8.6], [-0.94, -5.29, 8.56], [-0.95, -7.41, 8.62], [-2.84, -6.95, 8.77], [-8.87, -13.04, 8.89], [-8.44, -9.24, 9.41], [-6.71, -11.75, 9.58], [-6.64, -15.54, 10.03], [-2.84, -1.22, 10.37], [-2.83, -4.78, 10.72], [-0.96, -7.25, 10.93], [-0.81, -3.37, 11.43], [-6.61, -9.49, 11.41], [-8.47, -9.19, 11.31], [-8.53, -11.18, 11.54], [-6.65, -15.19, 11.82], [-6.57, -13.41, 11.77], [-6.64, -11.49, 11.74], [-8.55, -15.59, 12.04], [-2.81, -0.55, 12.15], [-0.94, -0.35, 12.2], [-2.47, -6.49, 12.24], [-2.9, -2.52, 12.58], [-0.92, -4.99, 12.78], [-8.56, -8.63, 13.16], [-6.65, -11.38, 13.57], [-6.68, -15.03, 13.95], [-2.8, -0.52, 14.15], [-8.81, -13.67, 14.49], [-0.96, -2.75, 14.57], [-2.88, -2.46, 14.59], [-2.86, -4.45, 14.73], [-0.95, -8.49, 14.97], [-1.04, -6.64, 14.97], [-0.95, -4.79, 14.97], [-6.66, -8.82, 15.21], [-6.68, -10.81, 15.35], [-8.57, -10.52, 15.37], [-6.91, -16.58, 15.45], [-6.6, -12.75, 15.78], [-8.58, -15.22, 15.99], [-2.85, -1.89, 16.37], [-0.95, -4.64, 16.78], [-8.52, -8.28, 17.15], [-6.7, -10.75, 17.36], [-2.6, -6.93, 17.7], [-8.54, -12.99, 17.78], [-6.62, -12.69, 17.8], [-6.64, -14.69, 17.93], [-2.85, -1.74, 18.17], [-8.46, -16.87, 18.18], [-8.55, -15.02, 18.18], [-0.94, -2.07, 18.42], [-0.92, -4.06, 18.56], [-2.84, -3.77, 18.57], [-8.3, -9.83, 18.65], [-1.0, -6.0, 18.99], [-2.82, -8.47, 19.2], [-6.65, -12.12, 19.57], [-8.55, -14.87, 19.99], [-2.88, -1.53, 20.36], [-0.97, -3.97, 20.56], [-1.32, -0.08, 20.91], [-2.88, -6.16, 20.95], [-0.99, -5.97, 20.96], [-0.97, -7.91, 21.1], [-6.66, -12.01, 21.37], [-6.74, -10.09, 21.38], [-2.85, -8.31, 21.3], [-8.58, -12.32, 21.61], [-8.61, -14.32, 21.8], [-6.68, -14.0, 21.78], [-2.93, -3.2, 21.68], [-8.49, -16.25, 22.23], [-1.0, -1.76, 22.41], [-0.98, -5.29, 22.76], [-2.87, -7.97, 23.12], [-6.65, -11.71, 23.53], [-8.62, -14.24, 23.76], [-8.32, -10.38, 24.14], [-6.65, -16.54, 24.37], [-8.55, -16.12, 24.42], [-2.85, -1.22, 24.55], [-0.98, -5.17, 24.53], [-0.96, -3.33, 24.77], [-0.97, -1.57, 24.26], [-2.89, -5.5, 24.87], [-2.86, -7.57, 24.85], [-0.98, -7.16, 25.06], [-6.43, -13.25, 25.07], [-6.78, -9.33, 25.39], [-8.49, -11.95, 25.57], [-8.64, -15.43, 26.02], [-5.24, -15.14, 37.68], [-6.23, -16.41, 35.21], [-6.9, -14.85, 32.81], [-5.27, -15.22, 30.44], [-6.27, -16.61, 28.05], [-2.6, -14.19, 37.68], [-3.59, -15.47, 35.21], [-4.26, -13.91, 32.81], [-2.64, -14.29, 30.4], [-3.63, -15.64, 28.06], [-7.56, -13.25, 37.68], [-8.55, -14.52, 35.21], [-1.62, -12.97, 32.81], [-7.62, -13.33, 30.4], [-8.56, -14.66, 28.09], [-4.92, -12.31, 37.68], [-5.91, -13.58, 35.21], [-6.58, -12.02, 32.81], [-4.96, -12.37, 30.45], [-5.96, -13.65, 28.09], [-2.28, -11.36, 37.68], [-3.27, -12.64, 35.21], [-3.94, -11.08, 32.81], [-2.31, -11.41, 30.4], [-3.32, -12.72, 28.07], [-7.24, -10.42, 37.68], [-8.23, -11.69, 35.21], [-1.3, -10.14, 32.81], [-7.27, -10.49, 30.4], [-8.3, -11.73, 28.0], [-4.6, -9.48, 37.68], [-5.59, -10.75, 35.21], [-6.26, -9.19, 32.81], [-4.62, -9.53, 30.4], [-5.63, -10.8, 28.0], [-1.96, -8.53, 37.68], [-2.95, -9.81, 35.21], [-3.62, -8.25, 32.81], [-1.98, -8.58, 30.4], [-2.99, -9.85, 27.96], [-6.93, -7.59, 37.68], [-7.92, -8.86, 35.21], [-0.98, -7.31, 32.81], [-6.95, -7.64, 30.43], [-7.94, -8.91, 28.0], [-4.29, -6.65, 37.68], [-5.28, -7.92, 35.21], [-5.95, -6.36, 32.81], [-4.31, -6.69, 30.42], [-5.31, -7.97, 28.02], [-1.65, -5.7, 37.68], [-2.64, -6.98, 35.21], [-3.31, -5.42, 32.81], [-1.67, -5.76, 30.41], [-2.68, -7.04, 27.99], [-6.61, -4.76, 37.68], [-7.6, -6.03, 35.21], [-0.67, -4.48, 32.81], [-6.62, -4.82, 30.4], [-7.64, -6.12, 27.97], [-3.97, -3.82, 37.68], [-4.96, -5.09, 35.21], [-5.63, -3.53, 32.81], [-3.98, -3.89, 30.39], [-5.0, -5.18, 27.92], [-1.33, -2.87, 37.68], [-2.32, -4.15, 35.21], [-2.99, -2.59, 32.81], [-1.33, -2.96, 30.39], [-2.35, -4.27, 27.9], [-6.29, -1.93, 37.68], [-7.28, -3.2, 35.21], [-0.35, -1.65, 32.81], [-6.29, -2.03, 30.39], [-7.31, -3.36, 27.88], [-3.65, -0.99, 37.68], [-4.64, -2.26, 35.21], [-5.31, -0.7, 32.81], [-3.65, -1.1, 30.4], [-4.66, -2.41, 27.88], [-1.01, -0.04, 37.68], [-2.0, -1.32, 35.21], [-4.57, -16.74, 32.81], [-1.02, -0.14, 30.37], [-2.01, -1.51, 27.92], [-7.88, -16.08, 37.68], [-6.97, -0.38, 35.21], [-1.93, -15.8, 32.81], [-7.89, -16.19, 30.43], [-6.98, -0.6, 27.97]], "relaxed_positions_A": [[-4.66, -8.22, 7.12], [-4.87, -11.52, 7.47], [-2.75, -14.25, 7.68], [-3.27, -10.18, 7.91], [-4.73, -16.39, 8.02], [-2.85, -15.93, 8.28], [-4.73, -1.06, 8.21], [-6.63, -4.98, 8.87], [-6.64, -3.21, 8.35], [-6.63, -1.37, 8.6], [-4.74, -5.29, 8.56], [-4.75, -7.41, 8.62], [-6.64, -6.95, 8.77], [-5.07, -13.04, 8.89], [-4.64, -9.24, 9.41], [-2.91, -11.75, 9.58], [-2.84, -15.54, 10.03], [-6.64, -1.22, 10.37], [-6.63, -4.78, 10.72], [-4.77, -7.25, 10.93], [-4.61, -3.37, 11.43], [-2.81, -9.49, 11.41], [-4.67, -9.19, 11.31], [-4.73, -11.18, 11.54], [-2.85, -15.19, 11.82], [-2.77, -13.41, 11.77], [-2.84, -11.49, 11.74], [-4.74, -15.59, 12.04], [-6.61, -0.55, 12.15], [-4.74, -0.35, 12.2], [-6.27, -6.49, 12.24], [-6.7, -2.52, 12.58], [-4.72, -4.99, 12.78], [-4.75, -8.63, 13.16], [-2.85, -11.38, 13.57], [-2.88, -15.03, 13.95], [-6.6, -0.52, 14.15], [-5.01, -13.67, 14.49], [-4.76, -2.75, 14.57], [-6.68, -2.46, 14.59], [-6.66, -4.45, 14.73], [-4.75, -8.49, 14.97], [-4.84, -6.64, 14.97], [-4.75, -4.79, 14.97], [-2.86, -8.82, 15.21], [-2.88, -10.81, 15.35], [-4.76, -10.52, 15.37], [-3.11, -16.58, 15.45], [-2.8, -12.75, 15.78], [-4.78, -15.22, 15.99], [-6.65, -1.89, 16.37], [-4.75, -4.64, 16.78], [-4.72, -8.28, 17.15], [-2.9, -10.75, 17.36], [-6.4, -6.93, 17.7], [-4.74, -12.99, 17.78], [-2.82, -12.69, 17.8], [-2.84, -14.69, 17.93], [-6.65, -1.74, 18.17], [-4.66, -16.87, 18.18], [-4.75, -15.02, 18.18], [-4.74, -2.07, 18.42], [-4.72, -4.06, 18.56], [-6.64, -3.77, 18.57], [-4.5, -9.83, 18.65], [-4.8, -6.0, 18.99], [-6.62, -8.47, 19.2], [-2.85, -12.12, 19.57], [-4.75, -14.87, 19.99], [-6.68, -1.53, 20.36], [-4.75, -3.98, 20.56], [-5.1, -0.06, 20.9], [-6.68, -6.17, 20.95], [-4.81, -5.97, 21.0], [-4.77, -7.91, 21.12], [-2.86, -12.0, 21.39], [-2.94, -10.09, 21.37], [-6.67, -8.29, 21.34], [-4.77, -12.3, 21.62], [-4.81, -14.3, 21.83], [-2.89, -14.0, 21.75], [-6.8, -3.16, 21.71], [-4.77, -16.27, 22.2], [-4.77, -1.73, 22.44], [-4.77, -5.3, 22.77], [-6.67, -7.96, 23.12], [-2.83, -11.72, 23.53], [-4.84, -14.27, 23.74], [-4.5, -10.41, 24.08], [-2.85, -16.57, 24.19], [-4.73, -16.13, 24.43], [-6.66, -1.23, 24.55], [-4.78, -5.18, 24.56], [-4.76, -3.33, 24.72], [-4.78, -1.55, 24.32], [-6.68, -5.51, 24.86], [-6.67, -7.6, 24.89], [-4.78, -7.18, 25.07], [-2.64, -13.27, 25.17], [-2.97, -9.37, 25.37], [-4.73, -11.92, 25.51], [-4.59, -15.46, 26.0], [-8.46, -8.22, 7.12], [-8.67, -11.52, 7.47], [-6.55, -14.25, 7.68], [-7.08, -10.18, 7.91], [-8.53, -16.39, 8.02], [-6.66, -15.93, 8.28], [-0.93, -1.06, 8.21], [-2.83, -4.98, 8.87], [-2.84, -3.21, 8.35], [-2.83, -1.37, 8.6], [-0.94, -5.29, 8.56], [-0.95, -7.41, 8.62], [-2.84, -6.95, 8.77], [-8.87, -13.04, 8.89], [-8.44, -9.24, 9.41], [-6.71, -11.75, 9.58], [-6.64, -15.54, 10.03], [-2.84, -1.22, 10.37], [-2.83, -4.78, 10.72], [-0.96, -7.25, 10.93], [-0.81, -3.37, 11.43], [-6.61, -9.49, 11.41], [-8.47, -9.19, 11.31], [-8.53, -11.18, 11.54], [-6.65, -15.19, 11.82], [-6.57, -13.41, 11.77], [-6.64, -11.49, 11.74], [-8.55, -15.59, 12.04], [-2.81, -0.55, 12.15], [-0.94, -0.35, 12.2], [-2.47, -6.49, 12.24], [-2.9, -2.52, 12.58], [-0.92, -4.99, 12.78], [-8.56, -8.63, 13.16], [-6.65, -11.38, 13.57], [-6.68, -15.03, 13.95], [-2.8, -0.52, 14.15], [-8.81, -13.67, 14.49], [-0.96, -2.75, 14.57], [-2.88, -2.46, 14.59], [-2.86, -4.45, 14.73], [-0.95, -8.49, 14.97], [-1.04, -6.64, 14.97], [-0.95, -4.79, 14.97], [-6.66, -8.82, 15.21], [-6.68, -10.81, 15.35], [-8.57, -10.52, 15.37], [-6.91, -16.58, 15.45], [-6.6, -12.75, 15.78], [-8.58, -15.22, 15.99], [-2.85, -1.89, 16.37], [-0.95, -4.64, 16.78], [-8.52, -8.28, 17.15], [-6.7, -10.75, 17.36], [-2.6, -6.93, 17.7], [-8.54, -12.99, 17.78], [-6.62, -12.69, 17.8], [-6.64, -14.69, 17.93], [-2.85, -1.74, 18.17], [-8.46, -16.87, 18.18], [-8.55, -15.02, 18.18], [-0.94, -2.07, 18.42], [-0.92, -4.06, 18.56], [-2.84, -3.77, 18.57], [-8.3, -9.83, 18.65], [-1.0, -6.0, 18.99], [-2.82, -8.47, 19.2], [-6.65, -12.12, 19.57], [-8.55, -14.87, 19.99], [-2.88, -1.53, 20.36], [-0.95, -3.98, 20.56], [-1.32, -0.07, 20.93], [-2.88, -6.17, 20.95], [-1.01, -5.97, 20.99], [-0.97, -7.91, 21.12], [-6.66, -12.0, 21.39], [-6.75, -10.09, 21.36], [-2.87, -8.29, 21.35], [-8.58, -12.31, 21.6], [-8.61, -14.3, 21.82], [-6.68, -13.99, 21.75], [-3.01, -3.16, 21.73], [-8.49, -16.25, 22.22], [-0.99, -1.76, 22.42], [-0.97, -5.3, 22.76], [-2.87, -7.96, 23.14], [-6.65, -11.71, 23.51], [-8.64, -14.25, 23.72], [-8.32, -10.42, 24.11], [-6.66, -16.54, 24.38], [-8.56, -16.1, 24.41], [-2.85, -1.23, 24.55], [-0.98, -5.19, 24.55], [-0.95, -3.34, 24.72], [-0.97, -1.56, 24.3], [-2.88, -5.51, 24.87], [-2.87, -7.6, 24.92], [-0.98, -7.17, 25.06], [-6.42, -13.25, 25.13], [-6.8, -9.35, 25.37], [-8.47, -11.96, 25.55], [-8.7, -15.37, 25.97], [-5.24, -15.1, 37.65], [-6.23, -16.37, 35.19], [-6.9, -14.81, 32.78], [-5.27, -15.22, 30.42], [-6.28, -16.62, 28.07], [-2.6, -14.16, 37.65], [-3.59, -15.43, 35.19], [-4.26, -13.87, 32.78], [-2.64, -14.28, 30.41], [-3.61, -15.67, 28.09], [-7.56, -13.21, 37.65], [-8.55, -14.49, 35.19], [-1.62, -12.93, 32.78], [-7.62, -13.32, 30.43], [-8.56, -14.66, 28.12], [-4.92, -12.27, 37.65], [-5.91, -13.54, 35.19], [-6.58, -11.98, 32.78], [-4.95, -12.36, 30.45], [-5.97, -13.65, 28.11], [-2.28, -11.33, 37.65], [-3.27, -12.6, 35.19], [-3.94, -11.04, 32.78], [-2.31, -11.39, 30.41], [-3.32, -12.74, 28.08], [-7.24, -10.38, 37.65], [-8.24, -11.66, 35.19], [-1.3, -10.1, 32.78], [-7.27, -10.47, 30.41], [-8.3, -11.74, 28.04], [-4.61, -9.44, 37.65], [-5.6, -10.71, 35.19], [-6.27, -9.15, 32.78], [-4.62, -9.52, 30.4], [-5.63, -10.82, 28.04], [-1.97, -8.5, 37.65], [-2.96, -9.77, 35.19], [-3.63, -8.21, 32.78], [-1.99, -8.57, 30.4], [-3.0, -9.87, 27.99], [-6.93, -7.55, 37.65], [-7.92, -8.83, 35.19], [-0.99, -7.27, 32.78], [-6.95, -7.63, 30.41], [-7.96, -8.92, 28.01], [-4.29, -6.61, 37.65], [-5.28, -7.88, 35.19], [-5.95, -6.32, 32.78], [-4.31, -6.69, 30.41], [-5.33, -7.99, 28.01], [-1.65, -5.67, 37.65], [-2.64, -6.94, 35.19], [-3.31, -5.38, 32.78], [-1.67, -5.75, 30.4], [-2.69, -7.07, 27.97], [-6.61, -4.72, 37.65], [-7.6, -6.0, 35.19], [-0.67, -4.44, 32.78], [-6.62, -4.81, 30.39], [-7.64, -6.14, 27.95], [-3.97, -3.78, 37.65], [-4.96, -5.05, 35.19], [-5.63, -3.49, 32.78], [-3.97, -3.88, 30.37], [-5.0, -5.19, 27.93], [-1.33, -2.84, 37.65], [-2.32, -4.11, 35.19], [-2.99, -2.55, 32.78], [-1.33, -2.95, 30.39], [-2.36, -4.29, 27.92], [-6.29, -1.89, 37.65], [-7.29, -3.17, 35.19], [-0.35, -1.61, 32.78], [-6.28, -2.03, 30.4], [-7.31, -3.38, 27.9], [-3.65, -0.95, 37.65], [-4.65, -2.22, 35.19], [-5.32, -0.66, 32.78], [-3.64, -1.09, 30.4], [-4.67, -2.42, 27.88], [-1.01, -0.01, 37.65], [-2.01, -1.28, 35.19], [-4.58, -16.7, 32.78], [-1.01, -0.14, 30.39], [-2.02, -1.52, 27.91], [-7.88, -16.04, 37.65], [-6.97, -0.34, 35.19], [-1.94, -15.76, 32.78], [-7.89, -16.18, 30.42], [-7.0, -0.62, 27.97]], "largest_force_eV_per_A": 0.034}, "notes_on_the_results": {"known_limit": "Against measurements of liquid metals on crystals with a gap, this method's works of separation did worse than predicting no change. They are those of ideal, clean faces, and can be many times the measured ones, above all on diamond, SiC and nitrides. Our DFT code often warns that a k-mesh, which is shifted off Γ, lacks the crystal's symmetry. For 107 bulk crystals with that warning, the HSE06 gaps were within 0.1 eV of VASP's. Its effect on the slabs is untested. "}, "run_times": ["structure search with the learned potential PET-MAD and D3 (294 atoms): 663 s on 16 vCPUs (AMD EPYC).", "r²SCAN+rVV10 potentials and edges of a bulk crystal in our DFT code (34 atoms): 15 s on 16 vCPUs (AMD EPYC).", "HSE06 band edges of a bulk crystal in our DFT code (34 atoms): 14 s on 60 vCPUs (AMD EPYC).", "r²SCAN+rVV10 relaxation of a slab in our DFT code, 3 runs (90 to 294 atoms): 172 to 1,583 s each on 16 vCPUs (AMD EPYC).", "r²SCAN+rVV10 single point of a slab in our DFT code (294 atoms): 453 s on 60 vCPUs (AMD EPYC).", "r²SCAN+rVV10 single point of a slab in our DFT code, 2 runs (90 to 204 atoms): 100 to 208 s each on 16 vCPUs (AMD EPYC)."]}